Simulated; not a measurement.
{"formula": "Ag4MnGe2S7", "space_group": "Cc", "property": "Bader charges", "method": {"name": "r²SCAN, with Bader's analysis of the density", "program": "our DFT code", "known_error": "In our tests on over 100 crystals, our DFT code's and VASP's mean charges of an element differed by 0.01 e in the median, and by about 0.3 e at most, in perchlorates, where our DFT code's match a calculation with all the electrons."}, "notes": ["Sites are numbered by element in the order of the structure's list, and are given only where an element's atoms differ by 0.05 e or more.", "A Bader charge is not an oxidation state: in a salt it's usually smaller, and in an alloy it also counts how the atoms share the space.", "Our own script averages the atoms' charges, and gives any maximum of the density on a bond between two like atoms of a non-metal or metalloid to those atoms.", "The remaining notes are on the crystal's structure and ground state.", "r²SCAN can choose the wrong magnetic order, or give one to a crystal that really has none."], "caution": "The crystal's structure or ground state is in some doubt; see the notes after the results.", "structure": {"cell": {"a": 17.499, "b": 6.776, "c": 10.463, "beta": 93.29}, "sites": [["Ag", "4a", 0, 0.1222, 0], ["Ag", "4a", 0.0596, 0.3164, 0.3444], ["Ag", "4a", 0.2143, 0.3017, 0.0687], ["Ag", "4a", 0.2771, 0.1676, 0.4489], ["Mn", "4a", 0.4307, 0.1805, 0.1574], ["Ge", "4a", 0.1408, 0.1731, 0.7396], ["Ge", "4a", 0.3533, 0.3265, 0.7943], ["S", "4a", 0.0495, 0.2073, 0.582], ["S", "4a", 0.1042, 0.3332, 0.9072], ["S", "4a", 0.1745, 0.135, 0.2705], ["S", "4a", 0.245, 0.3348, 0.6575], ["S", "4a", 0.3353, 0.1785, 0.9788], ["S", "4a", 0.3846, 0.3615, 0.3368], ["S", "4a", 0.4443, 0.1753, 0.6916]], "relaxed_in": "r²SCAN", "starting_structure": "a guess, made by putting other elements into another crystal's structure, and relaxing or resizing it with learned potentials"}, "values": {"mean_charges_e": {"Ag": 0.45, "Mn": 1.24, "Ge": 1.41, "S": -0.84}, "charges_of_unlike_sites_e": {"S1": -0.9, "S2": -0.77, "S3": -0.77, "S4": -0.77, "S5": -0.89, "S6": -0.89, "S7": -0.88}, "mean_basin_volumes_Å3": {"Ag": 21.8, "Mn": 14.1, "Ge": 13.2, "S": 26.0}}, "ground_state": {"method": "r²SCAN", "program": "our DFT code", "energy_above_hull_meV_per_atom": 1, "magnetic_order": "antiferromagnetic"}, "notes_on_the_results": {"notes": ["The remaining notes are on the crystal's structure and ground state.", "Without a U, the gap in r²SCAN of a compound with moments on an open d shell can be several times too narrow."]}, "run_times": {"this_property": ["Our DFT code, r²SCAN single point with Bader charges (56 atoms, 40 k-points, spin-polarised): 13 min on 16 vCPUs (AMD EPYC)."]}}